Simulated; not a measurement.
{"property": "binding of a point defect to a dislocation", "host": "Pt", "host_structure": "fcc", "dislocation": "1/2⟨110⟩ edge dislocation", "burgers_vector": "1/2⟨110⟩, 2.77 Å long", "line": "⟨112⟩", "glide_plane": "{111}", "defect": "Sc in place of Pt", "series": ["Substitutes for Pt, and its vacancy, at the 1/2⟨110⟩ edge dislocation in Pt, by defect", "Sc in place of Pt at the dislocations of Pt, by dislocation", "Substitutional Sc at the 1/2⟨110⟩ edge dislocation in fcc elements, by host"], "definition": "The defect's energy in the perfect crystal less that at its best place found at the core, each over the same cell without it, so that a positive value means attraction. The defect is defined by the atoms added and removed, and may take any shape.", "cell": "A periodic cell of 744 atoms, 9.6 Å long along the line, has two straight dislocations of opposite sign. Each lies 25 Å from the nearest other, and the cell was strained to cancel its mean normal stresses across the line, which leaves shear stresses of up to 0.5 GPa. Like dislocations repeat every 43 Å on a glide plane, which makes a split or spread core narrower than a lone one. One dislocation takes the defect.", "method": "Plane-wave PAW DFT in our DFT code, at 0 K, with no vibrations or spin–orbit coupling. Every run has a cutoff of 330 eV (the middle of its fade, and below the program's default for many elements), with our DFT code's larger frozen core for Pt, and Gaussian smearing of 0.25 eV. PBEsol relaxed the structures, at its own lattice. The values in r²SCAN and RPBE are single points on those, scaled to each one's own volume. Each supercell's energy follows our DFT code's search for lower electronic states, magnetic ones included. The reference is a perfect supercell of 288 atoms with the same length along the line. Forces are under 0.02 eV/Å, with the atoms over 11 Å across the line from the defect held, on a 1×1×2 k-mesh that is shifted by a quarter step. Half-shifted meshes of 2×2×7 and 3×3×7 in the two cells, run from the same moments with no new search, change PBEsol's binding by +0.01 eV, which is added to each method's value. They also decide between places within 0.08 eV.", "search": "At the core the learned potential PET-MAD made 47 relaxations, from unlike sites and from random leaps. DFT relaxed 6 structures: the lowest of those and some sites picked for their strain or bonding. The perfect crystal was searched likewise, with 1 in DFT.", "known_errors": "This kind of calculation narrowly missed its check against measurements. r²SCAN gave 9 of 13 bindings within a factor of 1.5 (median error 18%), while H in Al, N in Fe, O in Ta and Ag in Al were 36 to 70% too weak. Differences between like cases had 13 of 16 signs right, but a median error of 53%, where 50% was allowed. That covers only the hosts Al, Fe, Ni, Cu, Ag, Ta and W. In a test with embedded-atom potentials, this cell bound a vacancy 16% more strongly in Al and 26% more strongly in Cu than a cell over twice as wide. In 5 DFT repeats, a line at least half as long again changed the binding by 0.015 eV (3%) on average. In 11 random cases, a search twice as wide and from another seed changed none by over 0.03 eV (3%). On nine bindings in Al, Cu, Mo and W, eight of them in smaller cells, r²SCAN in VASP differed by 0.012 eV (2%) on average, and by at most 0.035 eV (9%). On 27 in Al, Nb and Ta it differed by 0.029 eV (4%) on average, and most for Fe, whose moments differed too: by 0.12 eV (14%) in Ta, and by 0.23 eV in Nb, where our DFT code found no binding. In 58 tests of r²SCAN, PBEsol and RPBE on small cells, these settings gave forces within 0.5% of those at 600 eV with the default cores.", "binding_energy_eV": {"PBEsol": 0.29, "r²SCAN": 0.33, "RPBE": 0.31}, "agreement": "All find attraction. They span 0.04 eV, or 13% of their mean size.", "by_place": {"about": "PBEsol's binding at each unlike place that it relaxed, on the relaxations' mesh, plus the finer meshes' change of the best place's binding. So the other rows can be 0.1 eV off.", "columns": ["x from the core's middle (Å)", "y", "the clean site's volume (% over the crystal's)", "nearest atoms", "binding (eV)"], "rows": [[-0.5, 3.2, 4.5, "12 Pt at 2.75–3.01 Å", 0.29], [-0.5, 1.3, 8.3, "12 Pt at 2.66–3.08 Å", 0.26], [-0.5, 5.6, 3.2, "12 Pt at 2.74–2.89 Å", 0.09], [7.8, -12.2, -0.1, "12 Pt at 2.75–2.77 Å", -0.02, "between the dislocations"], [-3.1, -0.8, -1.6, "12 Pt at 2.62–3.17 Å", -0.49], [3.5, -0.9, -1.5, "12 Pt at 2.62–3.27 Å", -0.53]]}, "structures_in_PBEsol": {"about": "Of the main states. Atoms are given in Å from the guest, with z along the line, and at the core y normal to {111}. The crystal's nearest neighbours are 2.77 Å apart. A Löwdin charge depends on its basis, and suits only a comparison of the two places.", "clean_core": {"atoms_unlike_the_crystal's_by_common_neighbour_analysis_in_4.80_ang_of_line": {"hcp": 6, "other": 8}}, "at_the_core": {"ang_from_the_core's_middle": 3.3, "side": "away from the extra half-plane (stretched)", "clean_site's_Voronoi_volume_percent_over_the_crystal's": 4.5, "nearest_atoms": "12 Pt at 2.75–3.01 Å", "ang_off_its_site": 0.22, "host_atoms_that_moved_over_0.3_bonds": 0, "Lowdin_charge_e": 0.34, "moment_added_to_the_cell_muB": 0.0, "atoms": ["Sc 0.00 0.00 0.00", "Pt 1.78 -1.98 -0.70", "Pt -1.79 -1.97 -0.74", "Pt 0.02 -1.95 1.98", "Pt 0.02 2.30 -1.64", "Pt 1.57 0.18 -2.37", "Pt -1.40 2.37 0.74", "Pt 1.43 2.35 0.75", "Pt -1.56 0.20 -2.38", "Pt -1.50 0.21 2.43", "Pt 1.51 0.20 2.46", "Pt -2.98 0.29 0.01", "Pt 3.00 0.26 0.03", "Pt -0.01 -1.94 -2.91", "Pt 0.01 2.36 3.18", "Pt -3.16 -1.87 1.66", "Pt 3.13 -1.90 1.71"]}, "in_the_perfect_crystal": {"nearest_atoms": "12 Pt at 2.76 Å", "ang_off_its_site": 0.0, "host_atoms_that_moved_over_0.3_bonds": 0, "Lowdin_charge_e": 0.23, "moment_added_to_the_cell_muB": 0.0, "atoms": ["Sc 0.00 0.00 0.00", "Pt -1.38 0.00 2.39", "Pt 1.38 -2.25 -0.80", "Pt 2.76 0.00 0.00", "Pt 0.00 -2.25 1.59", "Pt -1.38 -2.25 -0.80", "Pt 1.38 0.00 2.39", "Pt 1.38 2.25 0.79", "Pt 1.38 0.00 -2.39", "Pt -2.76 0.00 0.00", "Pt -1.38 2.26 0.79", "Pt -1.38 0.00 -2.39", "Pt 0.00 2.25 -1.60", "Pt 0.00 2.26 3.20", "Pt 2.77 -2.26 1.60", "Pt -2.77 -2.26 1.60", "Pt 2.77 2.26 -1.60", "Pt 0.00 -2.26 -3.20", "Pt -2.77 2.26 -1.60"]}}, "run_times": ["PBEsol relaxation of the host alone in the dipole's cell, with a search for lower electronic states, in our DFT code (744 atoms): 290 s on one H100.", "a search of a defect's sites and shapes, with the learned potential PET-MAD, 2 runs (288 to 744 atoms): 135 to 320 s each on 16 vCPUs (AMD EPYC 9755).", "PBEsol relaxation of the defect in the dipole's cell, with a search for lower electronic states, in our DFT code, 6 runs (744 atoms): 254 to 276 s each on one H100.", "PBEsol single point of the host alone in the dipole's cell, on a finer mesh, in our DFT code (744 atoms): 273 s on one H100.", "PBEsol single point of the defect in the dipole's cell, on a finer mesh, in our DFT code, 2 runs (744 atoms): 203 to 324 s each on one H100.", "r²SCAN single point of the defect in the dipole's cell, with a search for lower electronic states, in our DFT code (744 atoms): 411 s on one H100.", "r²SCAN single point of the host alone in the dipole's cell, with a search for lower electronic states, in our DFT code (744 atoms): 395 s on one H100.", "RPBE single point of the defect in the dipole's cell, with a search for lower electronic states, in our DFT code (744 atoms): 245 s on one H100.", "RPBE single point of the host alone in the dipole's cell, with a search for lower electronic states, in our DFT code (744 atoms): 213 s on one H100.", "PBEsol relaxation of the host alone in the perfect supercell, with a search for lower electronic states, in our DFT code (288 atoms): 32 s on one H100.", "PBEsol relaxation of the defect in the perfect supercell, with a search for lower electronic states, in our DFT code (288 atoms): 41 s on one H100.", "PBEsol single point of the host alone in the perfect supercell, on a finer mesh, in our DFT code (288 atoms): 36 s on one H100.", "PBEsol single point of the defect in the perfect supercell, on a finer mesh, in our DFT code (288 atoms): 35 s on one H100.", "r²SCAN single point of the defect in the perfect supercell, with a search for lower electronic states, in our DFT code (288 atoms): 56 s on one H100.", "r²SCAN single point of the host alone in the perfect supercell, with a search for lower electronic states, in our DFT code (288 atoms): 52 s on one H100.", "RPBE single point of the defect in the perfect supercell, with a search for lower electronic states, in our DFT code (288 atoms): 30 s on one H100.", "RPBE single point of the host alone in the perfect supercell, with a search for lower electronic states, in our DFT code (288 atoms): 32 s on one H100."]}